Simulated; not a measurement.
{"formula": "Sc2Ru3Al", "space_group": "P6_3/mmc", "property": "plasma frequency and Fermi velocity", "method": {"name": "r²SCAN", "program": "The DFT code and BoltzTraP2 26.3.1", "known_error": "In our tests on 28 metals, its plasma frequencies missed the measured ones by 13% in the median and were mostly too high, most of all in the magnets Fe and FeSn, at 1.7 and 2.6 times the measured."}, "notes": ["BoltzTraP2 interpolated the bands from 252 irreducible k-points. The sums over the Fermi surface are at 300 K, without spin–orbit coupling. The plasma frequency is Drude's, unscreened. All electrons are taken to have one mean free path λ, which isn't calculated. Correlations that make electrons heavier are left out.", "These are the figures of the magnetic order that is given, and can change much with that order.", "The remaining notes are on the crystal's structure and ground state.", "r²SCAN can give a metal moments that are too large, or that the real one lacks, and can choose the wrong order."], "caution": "The crystal's structure or ground state is in some doubt; see the notes after the results.", "values": {"plasma_frequency_eV": 3.38, "rms_fermi_velocity_1e5_m_per_s": 3.33, "resistivity_times_mean_free_path_1e-16_ohm_m2": 15.1, "lowest_plasma_frequency_eV": 3.22, "highest_plasma_frequency_eV": 3.46, "resistivity_times_mean_free_path_along_best_axis_1e-16_ohm_m2": 14.1, "resistivity_times_mean_free_path_along_worst_axis_1e-16_ohm_m2": 17.7, "spin_polarisation_of_current_percent": -7}, "structure": {"cell": {"a": 5.275, "c": 8.156}, "sites": [["Sc", "4f", "1/3", "2/3", 0.0658], ["Ru", "6h", 0.8281, 0.6562, 0.25], ["Al", "2a", 0, 0, 0]], "relaxed_in": "r²SCAN", "starting_structure": "a guess, made by putting other elements into a known structure and scaling its cell"}, "ground_state": {"method": "r²SCAN", "program": "dft", "energy_above_hull_meV_per_atom": 77, "magnetic_order": "ferromagnetic"}, "notes_on_the_results": {"notes": ["The plasma frequency is 3.46 eV in the ab plane and 3.22 along c, with a root mean square of 3.38.", "The resistivity times λ is 14.1 × 10⁻¹⁶ Ω m² in the ab plane and 17.7 along c, with a harmonic mean of 15.1.", "The mean plasma frequency is 2.31 eV for the majority spin and 2.48 eV for the minority spin, which add in squares. In these sums the two spins have 0.36 and 0.29 states per eV and atom, with root-mean-square velocities of 3.04 and 3.67 × 10⁵ m/s. With one relaxation time, the current's spin polarisation is 7%, in favour of the minority spin.", "The remaining notes are on the crystal's structure and ground state.", "The ground state leaves out spin–orbit coupling, which is strong on Ru, and can change or remove the moments, and with them the order and any gap."]}, "run_times": {"this_property": ["r²SCAN single point with band energies, 5 runs (12 atoms, 600 k-points, spin-polarised): from 25 s (bands at 48 k-points) to 74 s (bands at 320 k-points) on 16 vCPUs (Intel Xeon), summing to 4.0 min.", "BoltzTraP2, band interpolation and Boltzmann transport, 3 runs (12 atoms, 23 bands): from 5 s (48 irreducible k-points) to 6 s (252 irreducible k-points) on 4 vCPUs (AMD EPYC), summing to 17 s.", "Together these used 66 vCPU-minutes."]}}